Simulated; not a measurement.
{"subject": "Diffusion of H as an interstitial along the (103)[010] symmetric tilt boundary of MoSi2 (C11b)", "series": ["Interstitials diffusing along the (103)[010] symmetric tilt boundary of MoSi2 (C11b), in which the moving element changes", "Diffusion of H as an interstitial along grain boundaries of MoSi2 (C11b), in which the boundary changes"], "method": "Plane-wave PAW r²SCAN, at a cutoff of 510 eV, with no spin–orbit coupling, zero-point energy, tunnelling or entropy. The periodic cell has 180 sites and one defect, 10.1 Å from its images. Its size is fixed, as are the atoms at its second boundary, 12.1 Å away. The perfect crystal's cell has 81 sites, and meshes that are about as dense. The perfect crystal's lowest form was also relaxed in r²SCAN in a cell of 432 sites. That changes its lowest energy by -0.05 eV in r²SCAN, -0.05 eV in PBEsol and -0.05 eV in RPBE, and the segregation energies count from there. The perfect crystal's barriers are still the smaller cell's. A learned potential proposed the defect's forms and the hops between them, some of several atoms at once, within about 4.5 Å of the boundary. An optimiser of ours then relaxed on r²SCAN's forces the forms that might be lowest, and the forms and saddles of the lowest routes, aiming at 0.03 eV/Å, on 4 k-points and with a Gaussian smearing of 0.25 eV. Those runs had no spin. Hops in which atoms pass from site to site in a ring round the cell, or that take an antisite about half its width from the rest of the defect, were left out. Each relaxed hop was traced from end to end, in steps that move no atom by more than about 0.7 Å, so a short one may have no points but its ends and its top. No frequencies were calculated. Each energy is a single point on 24 k-points, with a search for lower electronic states, extrapolated from a smearing of 0.15 eV. There the program solves a few k-points and interpolates to the rest, and the search's trials take a coarser mesh. The other methods are such single points on r²SCAN's deciding structures, on 24 k-points, scaled to their own volume of MoSi2: PBEsol (480 eV, lengths × 0.9978) and RPBE (480 eV, lengths × 1.0101). Lengths, charges and moments are r²SCAN's. A route is a chain of hops that carries H on without end, at least partly along the named direction, and its migration barrier is its highest point over that defect's lowest form. Each migration barrier counts from the lowest state in its own cell, so where the boundary binds the mover it can have a higher one than the crystal and still carry more.", "known_errors": "In random cases without a gap, a second search, twice as hard and on another potential, changed the easiest direction's value by 0.03 eV on average (2% of the mean value), and by over 0.1 eV in 4 of 32, and the other direction's by 0.02 eV on average (1% of the mean value), and by over 0.1 eV in 3 of 32. In tests, mostly of metals' grain boundaries, a new search in a cell of about twice the area changed the easiest direction's value by 0.15 eV on average (8% of the mean value), and by over 0.1 eV in 7 of 12, and the other direction's by 0.13 eV on average (6% of the mean value), and by over 0.1 eV in 3 of 11. One ordered boundary or interface at 0 K isn't a real one, which is more disordered and has many routes. In MoSi2 and WSi2 a defect's energy can converge slowly with the cell's size. So a weak binding's sign may differ at a lower coverage. ", "lab_check": "Too few measurements could be compared to pass or fail our migration barriers in conducting compounds. The mean error of r²SCAN was 1.56 eV for 3 loosely measured activation energies of guests in films of TiN (205% of their size, with all of ours too high). Such measurements disagree widely, and a film may have open gaps between its grains.", "clean_boundary": {"method": "r²SCAN", "crystal": "C11b", "disorientation_deg": 78.4, "energy_J_m2": 0.788, "excess_volume_A": -0.0, "work_of_separation_J_m2": 4.03, "roomiest_hole_radius_A": 1.75, "roomiest_hole_radius_in_the_bulk_A": 1.73, "repeat_in_coincidence_cells": 1, "found_by": "A search of 3,470 trials on interatomic potentials, ranked by the learned PET-MAD, varied the grains' slide, the boundary's number of atoms and its repeat, at the crystal's composition. r²SCAN relaxed the lowest candidates, and this is the lowest of those that ended soundly, or the simplest that ties with it."}, "in_the_perfect_crystal": [{"defect": "H as an interstitial", "searched": {"PET-MAD": {"starts": 34, "forms": 4, "paths": 106}, "r²SCAN": {"forms": 1, "paths": 2, "further_tops_looked_at": 9}}, "forms": [{"form": "A", "H": {"neighbours_A": {"Si": [1.8, 1.8], "Mo": [1.84, 1.84]}, "next_atom_beyond_those_A": 2.38, "Voronoi_volume_A3": 7.6, "Bader_charge_e": -0.62}, "over_the_lowest_form_eV": {"r²SCAN": 0.0}}], "main_hops": [{"hop": 1, "between_forms": ["A", "A"], "atoms_that_move_A": [["H", 3.2]], "H_at_the_top": {"neighbours_A": {"Si": [1.63, 1.63], "Mo": [1.71]}, "next_atom_beyond_those_A": 2.46, "Voronoi_volume_A3": 8.3, "Bader_charge_e": -0.8}, "top_over_its_two_ends_eV": {"r²SCAN": [0.36, 0.36]}, "top_over_the_lowest_form_eV": {"r²SCAN": 0.36}}], "lowest_route_in_any_direction": {"hops_in_a_repeat": 1, "repeat_A": 3.2, "highest_hop": 1, "migration_barrier_eV": {"r²SCAN": 0.36, "PBEsol": 0.42, "RPBE": 0.36}}}], "at_the_boundary": [{"defect": "H as an interstitial", "searched": {"PET-MAD": {"starts": 98, "forms": 33, "paths": 738}, "r²SCAN": {"forms": 12, "paths": 11, "further_tops_looked_at": 70}}, "forms": [{"form": "A", "H": {"height_A": 3.73, "neighbours_A": {"Si": [1.79, 1.8], "Mo": [1.83, 1.84]}, "next_atom_beyond_those_A": 2.38, "Voronoi_volume_A3": 7.6, "Bader_charge_e": -0.62}, "over_the_lowest_form_eV": {"r²SCAN": 0.0}}, {"form": "B", "H": {"height_A": 4.73, "neighbours_A": {"Si": [1.79, 1.8], "Mo": [1.84, 1.84]}, "next_atom_beyond_those_A": 2.38, "Voronoi_volume_A3": 7.6, "Bader_charge_e": -0.62}, "over_the_lowest_form_eV": {"r²SCAN": 0.03}}, {"form": "C", "H": {"height_A": 2.72, "neighbours_A": {"Si": [1.79, 1.8], "Mo": [1.84, 1.85]}, "next_atom_beyond_those_A": 2.36, "Voronoi_volume_A3": 7.6, "Bader_charge_e": -0.63}, "over_the_lowest_form_eV": {"r²SCAN": 0.04}}, {"form": "D", "H": {"height_A": 1.71, "neighbours_A": {"Si": [1.79, 1.8], "Mo": [1.84, 1.84]}, "next_atom_beyond_those_A": 2.39, "Voronoi_volume_A3": 7.6, "Bader_charge_e": -0.62}, "over_the_lowest_form_eV": {"r²SCAN": 0.08}}, {"form": "E", "H": {"height_A": 0.74, "neighbours_A": {"Si": [1.76, 1.81], "Mo": [1.84, 1.84]}, "next_atom_beyond_those_A": 2.37, "Voronoi_volume_A3": 7.6, "Bader_charge_e": -0.62}, "over_the_lowest_form_eV": {"r²SCAN": 0.19}}, {"form": "F", "H": {"height_A": 1.26, "neighbours_A": {"Si": [1.77, 1.83], "Mo": [1.86, 1.86]}, "next_atom_beyond_those_A": 2.3, "Voronoi_volume_A3": 7.7, "Bader_charge_e": -0.62}, "over_the_lowest_form_eV": {"r²SCAN": 0.2}}, {"form": "G", "H": {"height_A": 1.03, "neighbours_A": {"Si": [1.6, 1.76], "Mo": [1.73]}, "next_atom_beyond_those_A": 2.22, "Voronoi_volume_A3": 8.4, "Bader_charge_e": -0.78}, "over_the_lowest_form_eV": {"r²SCAN": 0.25}}, {"form": "H", "H": {"height_A": 0.0, "neighbours_A": {"Mo": [1.7], "Si": [1.77, 1.77]}, "next_atom_beyond_those_A": 2.11, "Voronoi_volume_A3": 7.6, "Bader_charge_e": -0.69}, "over_the_lowest_form_eV": {"r²SCAN": 0.43}}], "main_hops": [{"hop": 1, "between_forms": ["F", "G"], "atoms_that_move_A": [["H", 2.3]], "H_at_the_top": {"height_A": 1.0, "neighbours_A": {"Mo": [1.74], "Si": [1.79, 1.84, 1.87]}, "next_atom_beyond_those_A": 2.4, "Voronoi_volume_A3": 8.0, "Bader_charge_e": -0.64}, "top_over_its_two_ends_eV": {"r²SCAN": [0.11, 0.06]}, "top_over_the_lowest_form_eV": {"r²SCAN": 0.31}}, {"hop": 2, "between_forms": ["G", "F"], "atoms_that_move_A": [["H", 1.22]], "H_at_the_top": {"height_A": 1.01, "neighbours_A": {"Si": [1.73, 1.87, 1.97], "Mo": [1.74]}, "next_atom_beyond_those_A": 2.34, "Voronoi_volume_A3": 7.8, "Bader_charge_e": -0.66}, "top_over_its_two_ends_eV": {"r²SCAN": [0.08, 0.13]}, "top_over_the_lowest_form_eV": {"r²SCAN": 0.33}}, {"hop": 3, "between_forms": ["D", "E"], "atoms_that_move_A": [["H", 2.2]], "H_at_the_top": {"height_A": 1.48, "neighbours_A": {"Si": [1.63, 1.64], "Mo": [1.71]}, "next_atom_beyond_those_A": 2.37, "Voronoi_volume_A3": 8.3, "Bader_charge_e": -0.79}, "top_over_its_two_ends_eV": {"r²SCAN": [0.34, 0.23]}, "top_over_the_lowest_form_eV": {"r²SCAN": 0.42}}, {"hop": 4, "between_forms": ["C", "F"], "atoms_that_move_A": [["H", 1.85]], "H_at_the_top": {"height_A": 2.38, "neighbours_A": {"Mo": [1.74, 1.75], "Si": [1.75, 1.79]}, "next_atom_beyond_those_A": 2.61, "Voronoi_volume_A3": 7.8, "Bader_charge_e": -0.68}, "top_over_its_two_ends_eV": {"r²SCAN": [0.44, 0.28]}, "top_over_the_lowest_form_eV": {"r²SCAN": 0.48}}, {"hop": 5, "between_forms": ["H", "E"], "atoms_that_move_A": [["H", 2.13]], "H_at_the_top": {"height_A": 0.81, "neighbours_A": {"Si": [1.62, 1.66], "Mo": [1.71]}, "next_atom_beyond_those_A": 2.33, "Voronoi_volume_A3": 8.3, "Bader_charge_e": -0.79}, "top_over_its_two_ends_eV": {"r²SCAN": [0.08, 0.32]}, "top_over_the_lowest_form_eV": {"r²SCAN": 0.51}}, {"hop": 6, "between_forms": ["G", "H"], "atoms_that_move_A": [["H", 1.59]], "H_at_the_top": {"height_A": 0.86, "neighbours_A": {"Si": [1.55, 1.63]}, "next_atom_beyond_those_A": 2.16, "Voronoi_volume_A3": 8.5, "Bader_charge_e": -0.76}, "top_over_its_two_ends_eV": {"r²SCAN": [0.49, 0.31]}, "top_over_the_lowest_form_eV": {"r²SCAN": 0.74}}], "lowest_route_along_[010]": {"hops_in_a_repeat": 2, "repeat_A": {"[010]": 3.2, "[-301]": 0.0}, "highest_hop": 2, "migration_barrier_eV": {"r²SCAN": 0.33, "PBEsol": 0.32, "RPBE": 0.29}}, "lowest_route_along_[-301]": {"hops_in_a_repeat": 6, "repeat_A": {"[010]": 1.6, "[-301]": 6.19}, "highest_hop": 6, "migration_barrier_eV": {"r²SCAN": 0.74, "PBEsol": 0.8, "RPBE": 0.71}}}], "result": {"in the perfect crystal": {"migration_barrier_eV": {"r²SCAN": 0.36, "PBEsol": 0.42, "RPBE": 0.36}}, "along [010]": {"migration_barrier_eV": {"r²SCAN": 0.33, "PBEsol": 0.32, "RPBE": 0.29}}, "along [-301]": {"migration_barrier_eV": {"r²SCAN": 0.74, "PBEsol": 0.8, "RPBE": 0.71}}, "segregation_energy_eV_negative_if_bound": {"r²SCAN": 0.05, "PBEsol": 0.04, "RPBE": 0.04}, "easiest_top_over_the_lowest_state_in_the_perfect_crystal_eV": {"r²SCAN": 0.38, "PBEsol": 0.36, "RPBE": 0.33}, "easiest_direction_less_the_perfect_crystal_eV": {"r²SCAN": -0.03, "PBEsol": -0.11, "RPBE": -0.07}, "agreement": "In PBEsol and RPBE the migration barrier is lower along the boundary. In r²SCAN the difference is within 0.05 eV of zero. They span 0.08 eV, or 73% of the largest.", "with_the_segregation_energy_counted": {"about": "That difference plus the segregation energy is the change in the activation energy of the flux that this defect carries, while it's dilute and in equilibrium with the perfect crystal. A strongly bound one soon fills its sites, and then gains less. Another defect may carry more.", "easiest_direction_less_the_perfect_crystal_eV": {"r²SCAN": 0.02, "PBEsol": -0.06, "RPBE": -0.03}, "agreement": "In PBEsol that flux has a lower activation energy along the boundary. In r²SCAN and RPBE the difference is within 0.05 eV of zero. They span 0.08 eV, or 133% of the largest."}, "log10_rates": {"about": "The common logarithm of (kT/h) exp(−E/kT), per second, with that migration barrier as E. The prefactor is assumed, and entropies and correlation are left out, so it may be off by a few powers of ten. It's for a defect that is already there.", "at_100_C": {"easiest direction": {"r²SCAN": 8.4, "PBEsol": 8.6, "RPBE": 9.0, "spread": 0.6}, "perfect crystal": {"r²SCAN": 8.0, "PBEsol": 7.2, "RPBE": 8.0, "spread": 0.8}}, "at_400_C": {"easiest direction": {"r²SCAN": 10.7, "PBEsol": 10.8, "RPBE": 11.0, "spread": 0.3}, "perfect crystal": {"r²SCAN": 10.5, "PBEsol": 10.0, "RPBE": 10.5, "spread": 0.5}}}}, "structures": {"of": "H as an interstitial, at the boundary, relaxed in r²SCAN", "cell_A": [[8.0044, 6.1925, 0.0], [-8.0044, 6.1925, 0.0], [0.0, 0.0, 24.2458]], "boundary_at_z_A": 12.12, "symbols": "Si Si Mo Si Si Mo Si Si Mo Si Si Mo Si Si Mo Si Si Mo Si Mo Si Si Mo Si Si Mo Si Mo Si Si Si Si Mo Si Si Mo Si Mo Si Si Mo Si Si Mo Si Mo Si Si Si Si Mo Si Mo Si Si Mo Si Si Mo Si Mo Si Si Si Si Mo Si Si Mo Si Mo Si Si Mo Si Si Mo Si Mo Si Si Si Si Mo Si Mo Si Si Mo Si Si Mo Si Mo Si Si Si Si Mo Si Si Mo Si Mo Si Si Mo Si Si Mo Si Mo Si Si Si Si Mo Si Mo Si Si Mo Si Si Mo Si Mo Si Si Si Si Mo Si Si Mo Si Mo Si Si Mo Si Si Mo Si Mo Si Si Si Si Mo Si Mo Si Si Mo Si Si Mo Si Mo Si Si Si Si Mo Si Si Mo Si Mo Si Si Mo Si Si Mo Si Mo Si Si H", "lowest_form_A": [[-2.4, 6.36, 0.0], [-4.0, 8.53, 0.0], [-2.4, 10.54, 0.0], [0.8, 6.36, 0.0], [-0.8, 8.53, 0.0], [0.8, 10.54, 0.0], [2.4, 0.17, 0.0], [0.8, 2.33, 0.0], [2.4, 4.34, 0.0], [4.0, 6.36, 0.0], [2.4, 8.53, 0.0], [4.0, 10.54, 0.0], [7.2, 6.36, 0.0], [5.6, 8.53, 0.0], [7.2, 10.54, 0.0], [-0.78, 10.11, 2.02], [-2.38, 12.19, 2.02], [-2.37, 8.05, 2.02], [-3.98, 7.63, 4.03], [-0.78, 11.77, 4.04], [-2.38, 9.71, 4.05], [-2.38, 11.34, 6.04], [-3.98, 9.29, 6.06], [-2.38, 7.23, 6.07], [-2.38, 8.86, 8.06], [-3.98, 6.8, 8.08], [-0.78, 10.94, 8.09], [-2.36, 10.52, 10.1], [-2.38, 6.39, 10.1], [-3.98, 8.47, 10.1], [-2.4, 12.21, 12.11], [-0.79, 10.05, 12.11], [-2.4, 8.04, 12.12], [-4.02, 8.46, 14.14], [-2.42, 6.38, 14.13], [-2.44, 10.52, 14.14], [-0.81, 10.94, 16.15], [-4.02, 6.8, 16.16], [-2.41, 8.83, 16.17], [-2.43, 7.23, 18.17], [-0.82, 9.29, 18.18], [-2.41, 11.35, 18.23], [-2.42, 9.71, 20.2], [-0.82, 11.77, 20.21], [-4.03, 7.63, 20.22], [-2.44, 8.06, 22.22], [-2.42, 12.19, 22.23], [-0.82, 10.11, 22.23], [2.42, 10.11, 2.02], [0.82, 12.19, 2.02], [0.84, 8.05, 2.02], [-0.78, 7.63, 4.03], [2.42, 11.77, 4.04], [0.82, 9.71, 4.05], [0.82, 11.34, 6.04], [-0.78, 9.29, 6.06], [0.82, 7.23, 6.07], [0.82, 8.86, 8.06], [-0.78, 6.8, 8.08], [2.42, 10.94, 8.09], [0.84, 10.52, 10.09], [0.82, 6.38, 10.1], [-0.78, 8.46, 10.09], [0.8, 12.21, 12.11], [2.4, 10.05, 12.11], [0.8, 8.04, 12.12], [-0.82, 8.46, 14.13], [0.77, 6.39, 14.12], [0.76, 10.52, 14.14], [2.38, 10.94, 16.15], [-0.82, 6.8, 16.16], [0.78, 8.86, 16.18], [0.77, 7.24, 18.18], [2.38, 9.28, 18.18], [0.78, 11.34, 18.2], [0.78, 9.72, 20.19], [2.38, 11.77, 20.2], [-0.82, 7.63, 20.22], [0.76, 8.06, 22.22], [0.78, 12.19, 22.23], [2.38, 10.11, 22.23], [4.02, 3.92, 2.02], [2.42, 6.0, 2.02], [2.44, 1.86, 2.02], [0.82, 1.44, 4.03], [4.03, 5.58, 4.04], [2.42, 3.52, 4.05], [2.42, 5.15, 6.04], [0.82, 3.09, 6.06], [2.43, 1.04, 6.07], [2.42, 2.67, 8.06], [0.82, 0.61, 8.08], [4.03, 4.75, 8.09], [2.44, 4.33, 10.1], [2.42, 0.19, 10.1], [0.82, 2.27, 10.1], [2.4, 6.01, 12.11], [4.01, 3.86, 12.11], [2.4, 1.85, 12.12], [0.78, 2.26, 14.14], [2.38, 0.19, 14.14], [2.36, 4.32, 14.14], [4.12, 4.72, 16.18], [0.78, 0.6, 16.16], [2.38, 2.63, 16.17], [2.38, 1.04, 18.17], [3.98, 3.1, 18.18], [2.38, 5.16, 18.23], [2.38, 3.52, 20.2], [3.98, 5.58, 20.21], [0.78, 1.44, 20.22], [2.37, 1.86, 22.22], [2.38, 6.0, 22.23], [3.98, 3.92, 22.23], [5.62, 10.11, 2.02], [4.02, 12.19, 2.02], [4.04, 8.05, 2.02], [2.42, 7.63, 4.03], [5.63, 11.77, 4.04], [4.03, 9.71, 4.05], [4.03, 11.34, 6.04], [2.42, 9.29, 6.06], [4.03, 7.23, 6.07], [4.03, 8.86, 8.06], [2.42, 6.8, 8.08], [5.63, 10.94, 8.09], [4.04, 10.52, 10.09], [4.02, 6.38, 10.1], [2.42, 8.46, 10.09], [4.0, 12.21, 12.11], [5.6, 10.05, 12.11], [4.0, 8.04, 12.12], [2.38, 8.47, 14.13], [4.0, 6.39, 14.12], [3.97, 10.52, 14.14], [5.57, 10.94, 16.15], [2.38, 6.8, 16.16], [3.98, 8.86, 16.18], [3.98, 7.24, 18.18], [5.58, 9.28, 18.18], [3.98, 11.34, 18.2], [3.98, 9.72, 20.19], [5.58, 11.77, 20.21], [2.38, 7.63, 20.22], [3.97, 8.06, 22.22], [3.98, 12.19, 22.23], [5.58, 10.11, 22.23], [8.82, 10.11, 2.02], [7.22, 12.19, 2.02], [7.24, 8.05, 2.02], [5.62, 7.63, 4.03], [8.83, 11.77, 4.04], [7.23, 9.71, 4.05], [7.23, 11.34, 6.04], [5.63, 9.29, 6.06], [7.23, 7.23, 6.07], [7.23, 8.86, 8.06], [5.63, 6.8, 8.08], [8.83, 10.94, 8.09], [7.24, 10.52, 10.1], [7.23, 6.39, 10.1], [5.62, 8.46, 10.09], [7.2, 12.21, 12.11], [8.8, 10.05, 12.11], [7.2, 8.04, 12.12], [5.58, 8.46, 14.13], [7.18, 6.38, 14.13], [7.17, 10.52, 14.14], [8.64, 10.92, 16.18], [5.58, 6.8, 16.16], [7.17, 8.83, 16.17], [7.18, 7.24, 18.17], [8.78, 9.29, 18.18], [7.16, 11.35, 18.23], [7.18, 9.71, 20.2], [8.78, 11.77, 20.21], [5.58, 7.63, 20.22], [7.17, 8.06, 22.22], [7.18, 12.19, 22.23], [8.79, 10.11, 22.23], [2.38, 4.99, 15.85]], "top_of_the_easiest_route_A": [[-2.4, 6.36, 0.0], [-4.0, 8.53, 0.0], [-2.4, 10.54, 0.0], [0.8, 6.36, 0.0], [-0.8, 8.53, 0.0], [0.8, 10.54, 0.0], [2.4, 0.17, 0.0], [0.8, 2.33, 0.0], [2.4, 4.34, 0.0], [4.0, 6.36, 0.0], [2.4, 8.53, 0.0], [4.0, 10.54, 0.0], [7.2, 6.36, 0.0], [5.6, 8.53, 0.0], [7.2, 10.54, 0.0], [-0.77, 10.11, 2.02], [-2.37, 12.19, 2.02], [-2.35, 8.06, 2.02], [-3.97, 7.63, 4.03], [-0.77, 11.78, 4.04], [-2.37, 9.72, 4.05], [-2.37, 11.35, 6.04], [-3.97, 9.29, 6.06], [-2.37, 7.24, 6.07], [-2.37, 8.86, 8.06], [-3.97, 6.81, 8.08], [-0.77, 10.95, 8.09], [-2.36, 10.53, 10.1], [-2.37, 6.39, 10.1], [-3.97, 8.46, 10.1], [-2.39, 12.21, 12.13], [-0.81, 10.06, 12.13], [-2.4, 8.04, 12.13], [-4.03, 8.44, 14.18], [-2.43, 6.38, 14.15], [-2.44, 10.52, 14.17], [-0.82, 10.94, 16.17], [-4.03, 6.8, 16.17], [-2.43, 8.86, 16.19], [-2.43, 7.23, 18.18], [-0.83, 9.29, 18.19], [-2.43, 11.34, 18.21], [-2.43, 9.71, 20.2], [-0.83, 11.77, 20.21], [-4.03, 7.63, 20.22], [-2.45, 8.05, 22.23], [-2.43, 12.19, 22.23], [-0.83, 10.11, 22.23], [2.43, 10.11, 2.02], [0.83, 12.19, 2.02], [0.85, 8.06, 2.02], [-0.77, 7.63, 4.03], [2.43, 11.78, 4.04], [0.83, 9.72, 4.05], [0.83, 11.35, 6.04], [-0.77, 9.29, 6.06], [0.83, 7.24, 6.07], [0.83, 8.87, 8.06], [-0.77, 6.81, 8.08], [2.43, 10.95, 8.09], [0.85, 10.52, 10.1], [0.82, 6.4, 10.1], [-0.78, 8.47, 10.1], [0.8, 12.2, 12.12], [2.4, 10.05, 12.13], [0.79, 8.04, 12.12], [-0.82, 8.47, 14.15], [0.76, 6.39, 14.17], [0.75, 10.52, 14.15], [2.37, 10.94, 16.16], [-0.83, 6.8, 16.17], [0.77, 8.86, 16.19], [0.77, 7.23, 18.18], [2.37, 9.28, 18.19], [0.77, 11.34, 18.21], [0.77, 9.71, 20.2], [2.37, 11.77, 20.21], [-0.83, 7.63, 20.22], [0.75, 8.05, 22.23], [0.77, 12.19, 22.23], [2.38, 10.11, 22.23], [4.03, 3.92, 2.02], [2.43, 6.0, 2.02], [2.45, 1.86, 2.02], [0.83, 1.44, 4.02], [4.03, 5.58, 4.04], [2.43, 3.53, 4.05], [2.43, 5.16, 6.04], [0.83, 3.1, 6.05], [2.43, 1.04, 6.07], [2.43, 2.67, 8.05], [0.83, 0.61, 8.08], [4.03, 4.76, 8.07], [2.45, 4.33, 10.07], [2.43, 0.2, 10.1], [0.83, 2.27, 10.1], [2.35, 6.05, 12.18], [4.03, 3.77, 12.22], [2.4, 1.85, 12.12], [0.77, 2.27, 14.15], [2.37, 0.19, 14.15], [2.36, 4.33, 14.14], [3.97, 4.75, 16.17], [0.77, 0.61, 16.17], [2.37, 2.67, 16.19], [2.37, 1.04, 18.18], [3.97, 3.09, 18.19], [2.37, 5.15, 18.21], [2.37, 3.52, 20.2], [3.97, 5.58, 20.21], [0.77, 1.44, 20.22], [2.35, 1.86, 22.23], [2.37, 6.0, 22.23], [3.98, 3.92, 22.23], [5.63, 10.11, 2.02], [4.03, 12.19, 2.02], [4.05, 8.06, 2.02], [2.43, 7.63, 4.03], [5.63, 11.78, 4.04], [4.03, 9.72, 4.05], [4.03, 11.35, 6.04], [2.43, 9.29, 6.06], [4.04, 7.24, 6.07], [4.03, 8.87, 8.06], [2.43, 6.81, 8.08], [5.63, 10.95, 8.09], [4.06, 10.52, 10.1], [4.06, 6.49, 10.02], [2.42, 8.48, 10.1], [4.0, 12.2, 12.12], [5.6, 10.05, 12.13], [4.0, 8.03, 12.11], [2.37, 8.46, 14.15], [3.98, 6.38, 14.15], [3.95, 10.52, 14.15], [5.57, 10.94, 16.16], [2.37, 6.8, 16.16], [3.97, 8.86, 16.18], [3.97, 7.23, 18.18], [5.57, 9.28, 18.19], [3.97, 11.34, 18.21], [3.97, 9.71, 20.2], [5.57, 11.77, 20.21], [2.37, 7.63, 20.22], [3.95, 8.05, 22.23], [3.97, 12.19, 22.23], [5.58, 10.11, 22.23], [8.83, 10.11, 2.02], [7.23, 12.19, 2.02], [7.25, 8.06, 2.02], [5.63, 7.63, 4.03], [8.84, 11.78, 4.04], [7.24, 9.72, 4.05], [7.23, 11.35, 6.04], [5.64, 9.29, 6.06], [7.24, 7.24, 6.06], [7.24, 8.87, 8.06], [5.64, 6.81, 8.07], [8.83, 10.96, 8.07], [7.27, 10.53, 10.1], [7.23, 6.39, 10.1], [5.66, 8.49, 10.1], [7.21, 12.2, 12.13], [8.81, 10.05, 12.12], [7.21, 8.04, 12.12], [5.58, 8.46, 14.15], [7.18, 6.38, 14.15], [7.15, 10.52, 14.15], [8.77, 10.94, 16.16], [5.57, 6.8, 16.17], [7.17, 8.86, 16.18], [7.17, 7.23, 18.18], [8.78, 9.29, 18.19], [7.17, 11.34, 18.21], [7.17, 9.71, 20.2], [8.78, 11.77, 20.21], [5.57, 7.63, 20.22], [7.15, 8.05, 22.23], [7.18, 12.19, 22.23], [8.78, 10.11, 22.23], [3.66, 5.04, 11.12]]}, "run_times": ["search for forms and paths on the learned potential PET-MAD (181 atoms): 7,608 s on 16 vCPUs (AMD EPYC).", "r²SCAN relaxations of forms, paths and saddles in the DFT code, 70 runs (82 to 181 atoms): 104 to 3,099 s each on 8 vCPUs (AMD EPYC, AMD EPYC 9755, Intel Xeon, Intel Xeon 6975P-C, Intel Xeon Platinum 8488C).", "search for forms and paths on the learned potential PET-MAD, 20 runs (82 to 181 atoms): 3 to 2,903 s each on 8 vCPUs (AMD EPYC, Intel Xeon).", "r²SCAN single point, with a search for lower electronic states, in the DFT code, 16 runs (181 to 433 atoms): 32 to 74 s each on one H100.", "PBEsol stresses of the perfect crystal, for its lattice, in the DFT code (3 atoms): 20 s on 16 vCPUs (AMD EPYC).", "PBEsol single point, with a search for lower electronic states, in the DFT code, 7 runs (181 to 433 atoms): 21 to 38 s each on one H100.", "RPBE stresses of the perfect crystal, for its lattice, in the DFT code (3 atoms): 19 s on 16 vCPUs (AMD EPYC).", "RPBE single point, with a search for lower electronic states, in the DFT code, 7 runs (181 to 433 atoms): 22 to 40 s each on one H100.", "r²SCAN single point, with a search for lower electronic states, in the DFT code (180 atoms): 830 s on 16 vCPUs (Intel Xeon 6975P-C).", "PBEsol single point, with a search for lower electronic states, in the DFT code (180 atoms): 287 s on 16 vCPUs (AMD EPYC).", "RPBE single point, with a search for lower electronic states, in the DFT code (180 atoms): 299 s on 16 vCPUs (AMD EPYC).", "r²SCAN single point, with a search for lower electronic states, in the DFT code, 4 runs (81 to 82 atoms): 311 to 457 s each on 8 vCPUs (AMD EPYC, AMD EPYC 9755, Intel Xeon).", "PBEsol single point, with a search for lower electronic states, in the DFT code, 4 runs (81 to 82 atoms): 178 to 336 s each on 8 vCPUs (AMD EPYC, AMD EPYC 9755, Intel Xeon).", "RPBE single point, with a search for lower electronic states, in the DFT code, 4 runs (81 to 82 atoms): 181 to 204 s each on 8 vCPUs (AMD EPYC, Intel Xeon).", "r²SCAN relaxation (82 atoms): 78 s on 8 vCPUs (AMD EPYC).", "rev-vdW-DF2 stresses of the perfect crystal, for its lattice, in the DFT code (3 atoms): 36 s on 16 vCPUs (Intel Xeon).", "rev-vdW-DF2 single point, with a search for lower electronic states, in the DFT code, 2 runs (81 to 82 atoms): 142 to 155 s each on 8 vCPUs (AMD EPYC).", "r²SCAN relaxation (433 atoms): 17 s on one H100.", "rev-vdW-DF2 single point, with a search for lower electronic states, in the DFT code, 2 runs (432 to 433 atoms): 31 to 55 s each on one H100."]}